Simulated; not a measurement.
{"formula": "As2OS2", "space_group": "P-1", "property": "orbital make-up of the electronic states", "method": {"name": "r²SCAN+rVV10, with Löwdin's projections of the states", "program": "our DFT code", "known_error": "In our tests on 61 crystals, our DFT code and VASP agreed within 0.05 eV on a centre and 1 point on a share nine times in ten, but another choice of orbitals often changes a share by 10 to 60% of itself, and typically moves a centre by 0.1 eV, or by 0.3 for an early metal's d and 0.7 for a metal's p."}, "notes": ["Our DFT code projects the states on free atoms' orbitals, made orthogonal by Löwdin's method, and our own script averages over energy, so counts and shares are approximate.", "A shell's centre is the mean energy of the middle 80% of its filled states, over all its element's atoms, and its marks are the means around their 10% and 90% points. Its count includes its share of the bonds, so a formally empty shell has one too.", "What a shell has below the lowest energy that is counted, as in the 2s bands of N, O and F, is left out, so its count can be short.", "Energies are from the valence-band top, and states are counted down to −12 eV, or −17 for As 4s. A shell may have gaps between its marks, so its centre is a mean and needn't be a level. Weight in a distant band can pull a mark far out, and the centre too.", "The shares of the highest filled and the lowest empty state are means over any states that are degenerate with them. Those within 0.3 eV can differ, since a flatter band nearby can outweigh that state.", "The rest of the states lies in shells that aren't named, such as most elements' outer s, or in no orbital, as between the atoms.", "The remaining notes are on the crystal's structure and ground state.", "The gap in r²SCAN+rVV10 is typically 20 to 30% too narrow, by our tests."], "caution": "The crystal's structure or ground state is in some doubt; see the notes after the results.", "values": {"filled_shells": {"As 4s": {"electrons_per_atom": 1.7, "centre_eV": -9.34, "lower_mark_eV": -14.5, "upper_mark_eV": -1.7}, "As 4p": {"electrons_per_atom": 2.1, "centre_eV": -3.75, "lower_mark_eV": -6.8, "upper_mark_eV": -1.1}, "O 2p": {"electrons_per_atom": 4.8, "centre_eV": -4.17, "lower_mark_eV": -8.4, "upper_mark_eV": -1.5}, "S 3p": {"electrons_per_atom": 4.4, "centre_eV": -2.44, "lower_mark_eV": -6.0, "upper_mark_eV": -0.6}}, "shares_within_0.3_eV_of_the_valence_band_top_percent": {"S 3p": 52, "As 4p": 17, "O 2p": 17, "As 4s": 12, "the rest": 2}, "shares_within_0.3_eV_of_the_conduction_band_bottom_percent": {"As 4p": 49, "S 3p": 28, "As 4s": 9, "O 2p": 1, "the rest": 13}, "shares_of_the_highest_filled_state_percent": {"S 3p": 43, "O 2p": 21, "As 4p": 18, "As 4s": 15, "the rest": 2}, "shares_of_the_lowest_empty_state_percent": {"As 4p": 49, "S 3p": 28, "As 4s": 10, "O 2p": 1, "the rest": 13}}, "structure": {"cell": {"a": 5.539, "b": 7.959, "c": 10.449, "alpha": 101.62, "beta": 102.68, "gamma": 110.43}, "sites": [["As", "2i", -0.0014, 0.323, 0.3833], ["As", "2i", 0.0592, 0.19, 0.6216], ["As", "2i", 0.3194, 0.3422, 0.0603], ["As", "2i", 0.4062, 0.8884, 0.1657], ["O", "2i", 0.0005, 0.1105, 0.4365], ["O", "2i", 0.0811, 0.4129, 0.5688], ["S", "2i", 0.2204, 0.0549, 0.9041], ["S", "2i", 0.233, 0.5153, 0.9117], ["S", "2i", 0.4722, 0.8116, 0.7017], ["S", "2i", 0.4806, 0.7221, 0.3133]], "relaxed_in": "r²SCAN+rVV10", "starting_structure": "a guess, made by putting other elements into another crystal's structure, and relaxing or resizing it with learned potentials"}, "ground_state": {"method": "r²SCAN+rVV10", "program": "our DFT code", "energy_above_hull_meV_per_atom": 66, "magnetic_order": "none"}, "notes_on_the_results": {"notes": ["The remaining notes are on the crystal's structure and ground state.", "Learned potentials relaxed some other structures of this formula and put them higher, and DFT didn't calculate them, so one may still be lower."]}, "run_times": {"this_property": ["Our DFT code, r²SCAN+rVV10 single point with density of states (20 atoms, 60 k-points, 528-point k-mesh for the density of states): 61 s on 16 vCPUs (AMD EPYC)."]}}